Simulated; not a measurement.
{"series": "The coherent twin boundary on (1 1 2) in bcc Nb, by normal strain", "what_changes": "the normal strain", "about": "These values are gathered from the members' own records, and the series may have further members that aren't given here. A pair of members is compared in the methods that have both. The methods disagree on it if two put it in opposite orders, each by more than any stated margin, and it's otherwise too close to tell if one is within that margin. Signs are counted likewise. A percentage is null where the mean size is within the margin. Agreement between methods doesn't show that they're right.", "quantities": [{"quantity": "the fault's energy, in mJ/m²", "methods_and_checks": [{"for": ["−3% of normal strain", "+3% of normal strain"], "about": "r²SCAN relaxed a member in the DFT code, with plane waves and PAW, and any other functional is a single point on that structure, scaled to its own volume but for HSE06 and TASK. The strain lies along the normal, with the plane's lattice held, and the crystal free to shear. Every functional's energy is at r²SCAN's constant normal stress, and counts the work done against that, which is most of the strain's effect, so their agreement on it says little. Boundaries of this sort haven't been checked against measurements. The effect of strain or of carriers hasn't been checked against measurements."}, {"for": ["none"], "about": "r²SCAN relaxed a member in the DFT code, with plane waves and PAW, and any other functional is a single point on that structure, scaled to its own volume but for HSE06 and TASK. Boundaries of this sort haven't been checked against measurements."}], "members": [{"member": "−3% of normal strain", "r2SCAN": 253.0, "PBEsol": 285.0, "RPBE": 253.0, "LDA": 299.0}, {"member": "none", "r2SCAN": 239.0, "PBEsol": 264.0, "RPBE": 235.0, "LDA": 273.0}, {"member": "+3% of normal strain", "r2SCAN": 226.0, "PBEsol": 249.0, "RPBE": 220.0, "LDA": 259.0}], "agreement": {"margin": 2.0, "all methods": {"on_each_member's_sign": {"agree": 3, "disagree": 0}, "on_each_pair's_order": {"agree": 3, "disagree": 0}}, "PBEsol against r2SCAN": {"on_each_member's_sign": {"agree": 3, "disagree": 0}, "on_each_pair's_order": {"agree": 3, "disagree": 0}, "mean_difference": 26.7, "mean_absolute_difference_as_percent_of_the_mean_size": 11.1, "mean_absolute_difference_in_changes_between_members_as_percent_of_their_mean_size": 33.3}, "RPBE against r2SCAN": {"on_each_member's_sign": {"agree": 3, "disagree": 0}, "on_each_pair's_order": {"agree": 3, "disagree": 0}, "mean_difference": -3.33, "mean_absolute_difference_as_percent_of_the_mean_size": 1.4, "mean_absolute_difference_in_changes_between_members_as_percent_of_their_mean_size": 22.2}, "LDA against r2SCAN": {"on_each_member's_sign": {"agree": 3, "disagree": 0}, "on_each_pair's_order": {"agree": 3, "disagree": 0}, "mean_difference": 37.7, "mean_absolute_difference_as_percent_of_the_mean_size": 15.7, "mean_absolute_difference_in_changes_between_members_as_percent_of_their_mean_size": 48.1}}}]}